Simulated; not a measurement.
{"material": "Fm-3m PbS(100) on Cmce Ba₂PdF₆(100)", "family": "junctions of semiconductors and insulators", "design": {"substrate": "Ba2PdF6", "film": "PbS", "fit": 1}, "method": "One abrupt interface between two stoichiometric slabs in vacuum, at 0 K, with the film strained to the substrate. Indices are on the axes of each space group's standard setting. Each crystal was relaxed beforehand in r²SCAN+rVV10 in VASP. The learned potential PET-MAD ranked its faces and endings, and with D3 chose the arrangement, and but for magnetic metals and some other magnets set the film's thinning and inner displacements and each slab's far face, which DFT holds as they are. r²SCAN+rVV10 in our DFT code (PAW, 480 eV, dipole correction) relaxed up to 6 Å on each side of the interface, and the same atoms of each slab alone, for up to three pairs of endings. The values are those of the pair with the highest work of separation less the cost of its two cuts, which is the potential's less what the bare slabs gain in DFT. Band edges are those of the unstrained bulk crystals in HSE06, plus any spin–orbit shift, lined up by the atoms' potentials in each slab's middle, and followed to the interface along any field there. The spin–orbit shifts of PbS are HSE06's own, on that build. They're how far the whole zone's edges move, against the mean potential, when the coupling is turned on. The spin–orbit shifts of Ba₂PdF₆ are from r²SCAN in VASP.", "check_against_measurements": {"summary": "The valence offsets were compared with published measurements on 103 pairs, whatever face was measured, and the conduction offsets on 40, many of them derived from measured gaps. They were 0.91 and 0.93 eV off (root mean square). Half of the valence offsets were within 0.38 eV, but 19 missed by over 1 eV, and the worst by 3.9 eV. Sorted afterwards, those with a face that is said to be made neutral by a partly filled plane, or with a warning of a field, did no better than predicting no change, and those with a gap of over 6 eV were about 1.2 eV off. The work and the dipole are unchecked. About a fifth of the library was added after this comparison: most of its magnets, ordered alloys and semimetals, every crystal of over 24 atoms, and those with Pr, Nd or a noble gas.", "properties": {"valence offset": {"bar": "missed, with a mean error in a change of 0.92 eV, against a bar of 0.35 and 1.76 for predicting no change", "least_change_taken_as_resolved": "0.95 eV"}, "conduction offset": {"bar": "missed, with a mean error in a change of 0.70 eV, against a bar of 0.35 and 1.42 for predicting no change", "least_change_taken_as_resolved": "0.95 eV"}}}, "known_limit": "Our DFT code often warns that a k-mesh, which is shifted off Γ, lacks the crystal's symmetry. For 107 bulk crystals with that warning, the HSE06 gaps were within 0.1 eV of VASP's. Its effect on the slabs is untested.", "warnings": ["Nothing tests how far the two crystals would react in time, or whether this interface could be grown. Other faces, endings or oxygen contents can give very different values."], "caution": "Some of these results are doubtful; see the notes after them.", "substrate": {"formula": "Ba2PdF6", "space_group": "Cmce", "lattice_lengths_A": [17.05, 6.141, 6.14], "face": "(100)", "cells_in_the_ending": 1, "outer_planes_before_relaxing": "F₂, Ba₂ at 1.5 Å, F₄ at 2.9 Å (the cut goes through a plane of F₄, and leaves it partly filled, with F₂)", "on_the_relaxed_bare_face": "each element's outermost atom lies at a depth of 0.0 Å for F, 1.2 Å for Ba and 3.8 Å for Pd", "hse06_gap_eV": 4.02, "r2scan_rvv10_gap_without_spin_orbit_coupling_eV": 2.19, "spin_orbit_coupling_included": true, "bare_ionisation_energy_eV": 7.61, "bare_electron_affinity_eV": 3.59}, "film": {"formula": "PbS", "space_group": "Fm-3m", "lattice_lengths_A": [5.944, 5.944, 5.944], "face": "(100)", "cells_in_the_ending": 1, "outer_planes_before_relaxing": "PbS, PbS at 3.0 Å", "on_the_relaxed_bare_face": "each element's outermost atom lies at a depth of 0.0 Å for Pb and 0.0 Å for S", "note": "The lattice lengths are the unstrained crystal's, and the bare levels the strained film's.", "hse06_gap_eV": 0.3, "r2scan_rvv10_gap_without_spin_orbit_coupling_eV": 0.59, "spin_orbit_coupling_included": true, "bare_ionisation_energy_eV": 4.58, "bare_electron_affinity_eV": 4.27}, "fit": "2 cells of PbS(100) on 1 of Ba₂PdF₆(100), with [010] along [001], in 37.7 Å² and 86 atoms; the film is strained by +3.3% and +3.3% in the plane and −0.9% along its normal", "values": {"valence_offset_eV": 3.05, "conduction_offset_eV": -0.68, "work_of_separation_J_per_m2": 0.7, "shortest_distance_across_A": 2.42, "interface_dipole_eV": 0.01, "alignment": "straddling (type I), with the lower conduction edge in PbS and the higher valence edge in PbS"}, "standard_errors": {}, "definitions": {"valence_offset_eV": "The film's valence edge less the substrate's.", "conduction_offset_eV": "The film's conduction edge less the substrate's.", "work_of_separation_J_per_m2": "The energy to part the interface into two relaxed slabs, with the film still strained.", "shortest_distance_across_A": "The shortest distance between an atom of the substrate and one of the film.", "interface_dipole_eV": "How far joining raises the film's levels against the substrate's, from where a common vacuum level puts them."}, "search": ["the learned potential PET-MAD, with D3's dispersion, relaxed 32 placings, and has a work of separation of 0.80 J/m² for this one", "Ba₂PdF₆ ends, before relaxing and in one cell of its face, in F₂, Ba₂ at 1.5 Å, F₄ at 2.9 Å (the cut goes through a plane of F₄, and leaves it partly filled, with F₂)", "PbS ends, before relaxing and in one cell of its face, in PbS, PbS at 3.0 Å"], "other_endings": [], "bonding": "shortest distance across 2.42 Å (Pb–F, the film's atom first); contacts within 1.17 times their covalent radii and 0.7 Å of both atoms' shortest: S–Ba 5.3 per nm² at 3.30–3.32 Å", "structure": {"cell_A": [[6.14, 0.0, 0.0], [0.0, 6.141, 0.0], [0.0, 0.0, 61.44]], "symbols": "F F Ba Ba F F F F Pd Pd F F F F Ba Ba F F F F Ba Ba F F F F Pd Pd F F F F Ba Ba F F F F Ba Ba F F F F Pd Pd F F F F Ba Ba F F Pb S Pb S Pb S Pb S Pb S Pb S Pb S Pb S Pb S Pb S Pb S Pb S Pb S Pb S Pb S Pb S", "substrate_atoms": 54, "positions_from_the_learned_potential_A": [[4.66, 4.65, 6.83], [1.49, 1.49, 6.83], [3.07, 6.14, 8.05], [0.01, 3.07, 8.05], [4.07, 4.06, 9.46], [5.14, 1.0, 9.4], [2.09, 2.08, 9.46], [1.0, 5.14, 9.39], [3.07, 3.07, 10.84], [0.0, 0.0, 10.81], [2.08, 2.09, 12.22], [0.99, 5.16, 12.22], [4.06, 4.05, 12.22], [5.15, 0.98, 12.22], [3.07, 0.0, 13.55], [0.0, 3.07, 13.55], [4.6, 1.57, 15.08], [1.53, 1.5, 15.08], [1.53, 4.57, 15.08], [4.6, 4.64, 15.08], [3.07, 3.07, 16.61], [0.0, 0.0, 16.61], [4.06, 0.98, 17.94], [5.15, 4.05, 17.94], [2.08, 5.16, 17.94], [0.99, 2.09, 17.94], [3.07, 0.0, 19.34], [0.0, 3.07, 19.34], [2.08, 5.16, 20.75], [0.99, 2.09, 20.75], [4.06, 0.98, 20.75], [5.15, 4.05, 20.75], [3.07, 3.07, 22.08], [0.0, 0.0, 22.08], [4.6, 4.64, 23.6], [1.53, 4.57, 23.6], [1.53, 1.5, 23.6], [4.6, 1.57, 23.6], [3.07, 0.0, 25.13], [0.0, 3.07, 25.13], [4.21, 4.21, 26.63], [5.16, 1.0, 26.54], [2.25, 2.25, 26.31], [1.0, 5.18, 26.53], [3.12, 3.12, 27.86], [0.05, 0.05, 27.92], [2.0, 2.0, 29.05], [1.12, 5.22, 29.31], [4.0, 3.99, 29.43], [5.23, 1.12, 29.32], [3.17, 0.11, 30.53], [0.13, 3.17, 30.53], [2.38, 2.36, 31.68], [5.42, 5.41, 31.6], [2.52, 5.83, 54.61], [2.66, 2.47, 54.58], [2.58, 2.63, 51.83], [2.6, 5.64, 51.86], [2.57, 5.7, 48.73], [2.57, 2.63, 48.73], [2.57, 2.63, 45.79], [2.57, 5.7, 45.79], [2.57, 5.7, 42.84], [2.57, 2.63, 42.84], [2.57, 2.63, 39.89], [2.57, 5.7, 39.89], [2.65, 5.61, 36.84], [2.47, 2.8, 37.01], [2.55, 2.68, 34.01], [2.75, 5.5, 33.88], [5.59, 2.76, 54.61], [5.72, 5.54, 54.58], [5.65, 5.7, 51.83], [5.67, 2.57, 51.86], [5.64, 2.63, 48.73], [5.64, 5.7, 48.73], [5.64, 5.7, 45.79], [5.64, 2.63, 45.79], [5.64, 2.63, 42.84], [5.64, 5.7, 42.84], [5.64, 5.7, 39.89], [5.64, 2.63, 39.89], [5.72, 2.71, 36.86], [5.53, 5.53, 36.98], [5.59, 5.58, 33.96], [5.85, 2.8, 33.92]], "relaxed_positions_A": [[4.66, 4.65, 6.83], [1.49, 1.49, 6.83], [3.07, 6.14, 8.05], [0.01, 3.07, 8.05], [4.07, 4.06, 9.46], [5.14, 1.0, 9.4], [2.09, 2.08, 9.46], [1.0, 5.14, 9.39], [3.07, 3.07, 10.84], [0.0, 0.0, 10.81], [2.08, 2.09, 12.22], [0.99, 5.16, 12.22], [4.06, 4.05, 12.22], [5.15, 0.98, 12.22], [3.07, 0.0, 13.55], [0.0, 3.07, 13.55], [4.6, 1.57, 15.08], [1.53, 1.5, 15.08], [1.53, 4.57, 15.08], [4.6, 4.64, 15.08], [3.07, 3.07, 16.61], [0.0, 0.0, 16.61], [4.06, 0.98, 17.94], [5.15, 4.05, 17.94], [2.08, 5.16, 17.94], [0.99, 2.09, 17.94], [3.07, 0.0, 19.34], [0.0, 3.07, 19.34], [2.08, 5.16, 20.75], [0.99, 2.09, 20.75], [4.06, 0.98, 20.75], [5.15, 4.05, 20.75], [3.07, 3.07, 22.08], [0.0, 0.0, 22.08], [4.6, 4.64, 23.6], [1.53, 4.57, 23.6], [1.53, 1.5, 23.6], [4.6, 1.57, 23.6], [3.07, 0.0, 25.13], [0.0, 3.07, 25.13], [4.23, 4.23, 26.62], [5.17, 0.99, 26.5], [2.3, 2.3, 26.23], [0.99, 5.18, 26.49], [3.13, 3.12, 27.82], [0.05, 0.06, 27.9], [1.99, 1.97, 28.96], [1.14, 5.23, 29.27], [3.98, 3.97, 29.4], [5.23, 1.13, 29.28], [3.18, 0.12, 30.58], [0.14, 3.17, 30.57], [2.41, 2.4, 31.58], [5.45, 5.44, 31.51], [2.52, 5.81, 54.54], [2.65, 2.46, 54.51], [2.57, 2.61, 51.76], [2.6, 5.63, 51.79], [2.57, 5.69, 48.66], [2.57, 2.62, 48.66], [2.57, 2.62, 45.72], [2.57, 5.69, 45.72], [2.57, 5.69, 42.77], [2.57, 2.62, 42.77], [2.57, 2.62, 39.82], [2.57, 5.69, 39.82], [2.64, 5.62, 36.85], [2.45, 2.75, 36.92], [2.55, 2.69, 33.98], [2.73, 5.53, 33.79], [5.59, 2.74, 54.54], [5.72, 5.53, 54.51], [5.64, 5.69, 51.76], [5.67, 2.56, 51.79], [5.64, 2.62, 48.66], [5.64, 5.69, 48.66], [5.64, 5.69, 45.72], [5.64, 2.62, 45.72], [5.64, 2.62, 42.77], [5.64, 5.69, 42.77], [5.64, 5.69, 39.82], [5.64, 2.62, 39.82], [5.71, 2.68, 36.85], [5.52, 5.54, 36.89], [5.6, 5.58, 33.95], [5.83, 2.76, 33.81]], "largest_force_eV_per_A": 0.017}, "notes_on_the_results": {"warnings": ["Ba₂PdF₆'s bare levels, and so the dipole, are those of its partly filled plane, and may be far from a real surface's. So may the line-up, where the crystals hardly bond.", "Spin–orbit coupling may close or invert PbS's gap, so its edges may be out by a few tenths of an eV.", "The joined cell has rearranged, moving an atom of F in Ba₂PdF₆ by 1.4 Å, and another search could end elsewhere.", "The comparison with measurements had no search of the whole zone, and took every spin–orbit shift from r²SCAN, so it doesn't test how the edges of PbS are found here."]}, "run_times": ["structure search with the learned potential PET-MAD and D3 (86 atoms): 183 s on 16 vCPUs (AMD EPYC).", "r²SCAN+rVV10 potentials and edges of a bulk crystal in our DFT code, 2 runs (2 to 18 atoms): 5 to 8 s each on 16 vCPUs (AMD EPYC).", "HSE06 band edges of a bulk crystal in our DFT code, 2 runs (2 to 18 atoms): 8 to 13 s each on 16 vCPUs (AMD EPYC).", "r²SCAN+rVV10 relaxation of a slab in our DFT code, 3 runs (32 to 86 atoms): 31 to 416 s each on 16 vCPUs (AMD EPYC, Intel Xeon).", "r²SCAN+rVV10 single point of a slab in our DFT code, 3 runs (32 to 86 atoms): 23 to 119 s each on 16 vCPUs (AMD EPYC).", "HSE06 band edges of Ba₂PdF₆, at listed points and over the zone, in our DFT code (18 atoms): 20 s on 16 vCPUs (AMD EPYC).", "HSE06 band edges of PbS, at listed points and over the zone, in our DFT code (2 atoms): 9 s on 16 vCPUs (AMD EPYC).", "HSE06 band edges of PbS over the zone, without and with spin–orbit coupling, each started from r²SCAN, in our DFT code (2 atoms): 54 s on 16 vCPUs (Intel Xeon)."]}